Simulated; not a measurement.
{"property": "nucleation of a metal on a surface: a small cluster", "metal": "Ir", "atoms": 2, "substrate": "bare hexagonal La₂O₃(0001)", "series": ["Ir clusters on bare hexagonal La₂O₃(0001), by the number of atoms", "Clusters of 2 atoms on bare hexagonal La₂O₃(0001), by the metal", "Clusters of 2 Ir atoms, by the substrate"], "slab": "The slab was cut from the bulk crystal, with 2 layers of five planes, of which the lowest is held. Its back is bare and relaxed. Its cell has 90 atoms.", "method": "Plane-wave PAW DFT, with a dipole correction, a 2×2 k-mesh and 0.03 eV of Gaussian smearing, from which the energies are extrapolated to none. r²SCAN+rVV10 (cutoff 570 eV) chose the structures. PBEsol (510 eV) and rev-vdW-DF2 (510 eV) relaxed those again wherever they give a value, with no wider search. All are on r²SCAN+rVV10's lattice. HSE06+D3(BJ) (510 eV) gives single points on r²SCAN+rVV10's structures. In the DFT code each final energy had a search for lower electronic states with collinear spins, which doesn't try every magnetic order. There is no spin–orbit, zero-point or thermal term, and no vibrations were calculated. The free atom is in each method's lowest state, which needn't be the real atom's.", "search": "The learned potentials PET-MAD-S v1.6.0 and PET-OMat-S v1.0.0 (with D3) and a third one relaxed 430 random, grown and altered starts, and any that split or came within 4.3 Å of its periodic image was dropped. r²SCAN+rVV10 at 450 eV on a 1×1 k-mesh shifted off Γ began to relax 8 of their low structures, and went on with 2, of which 2 had the full settings. A potential also chose some of the relaxations' steps, but every structure here ends on DFT's own forces (at most 0.06 eV/Å, or 0.08 in the other relaxed methods).", "definitions": "On the learned potentials most of this metal's clusters break bonds of this surface, so flat and heaped ones aren't compared. The energies are of the lowest structure that was met by relaxing clusters onto the surface, and include any reaction, so the binding against free atoms is only a lower bound. A positive binding is a gain.", "known_errors": "This method missed our own marks against measurements. In r²SCAN+rVV10, dimers' binding on metals had a median error of 47% (0.09 eV; always guessing the measured median gives 34%), too strong in 6 of 14, with the right sign in 10 of 11 changes over 0.1 eV. Lone atoms' binding, nearly all on metals, had a median error of 26% (0.53 eV; always guessing the measured median gives 15%), too strong in 21 of 26, with the right sign in 48 of 62 changes over 0.1 eV. Whether the flat cluster of six is the lower gave the observed wetting in 50 of 59 pairs, and wrongly said 'wets' in 9 and 'does not wet' in 0, while guessing that metals alone are wetted gets 50. No nitride, silica or passivated face was among these. A search of twice the effort from another seed, on 5 random pairs of this sort, ended over 0.1 eV lower for 3 of 10 structures and as much higher for 1 (by at most 0.6 eV, or 4% of that one's binding against free atoms).", "doubts": ["Some of these results are doubtful; see the notes after them."], "energies_eV": {"binding per atom, against lone adatoms": {"r²SCAN+rVV10": 1.07, "PBEsol": 1.15, "rev-vdW-DF2": 1.15, "HSE06+D3(BJ)": 0.96}, "energy per atom over the bulk metal": {"r²SCAN+rVV10": 3.42, "PBEsol": 3.38, "rev-vdW-DF2": 3.28}, "binding per atom, against free atoms": {"r²SCAN+rVV10": 4.15, "PBEsol": 5.0, "rev-vdW-DF2": 4.43, "HSE06+D3(BJ)": 3.84}}, "agreement_on_the_sign": {"binding per atom, against lone adatoms": "all 4 methods agree"}, "structures_in_r²SCAN+rVV10": {"surface_cell_ang": [[11.79, 0.0], [-5.89, 10.21]], "lowest": {"shape": "a line", "distances_between_neighbours_ang": [2.27], "each_atom's_nearest_in_the_slab_ang": ["O 1.95", "O 1.85"], "heights_over_the_clean_slab's_highest_atom_but_H_ang": [1.5, 1.43], "slab_bonds_parted": {"La–O": 1}, "largest_move_of_a_slab_atom_but_H_ang": 1.96, "bader_charge_e": -0.33, "atoms'_Hirshfeld_moments_muB": [0.0, 0.0], "moment_of_the_cell_muB": 0.0, "highest_filled_and_lowest_empty_level_on_the_mesh_from_the_vacuum_eV": [-4.96, -3.57], "binding_within_the_cluster_lifted_off_and_frozen_eV": 4.02, "binding_of_that_frozen_cluster_to_the_slab_eV": 4.29, "distance_to_its_periodic_image_ang": 9.6, "atoms_from_its_middle_ang": ["Ir 0.72 0.88 0.03", "Ir -0.72 -0.88 -0.03"], "nearest_slab_atoms_ang": ["O -1.15 -2.64 -0.36", "O 1.24 2.46 -0.99", "La -0.89 1.29 -2.21", "La 1.14 -2.19 -1.88", "La 3.17 1.22 -2.04", "La -2.81 -2.23 -2.10"]}}, "states_in_HSE06+D3(BJ)": {"lowest": {"moment_of_the_cell_muB": 0.0, "highest_filled_and_lowest_empty_level_on_the_mesh_from_the_vacuum_eV": [-5.37, -3.03]}, "clean slab": {"band_edges_from_the_vacuum_on_a_3x3_mesh_through_Gamma_eV": [-6.39, -1.05]}}, "lone_adatom": {"binding_against_the_free_atom_eV": {"r²SCAN+rVV10": 3.08, "PBEsol": 3.85, "rev-vdW-DF2": 3.28, "HSE06+D3(BJ)": 2.88}, "in_r²SCAN+rVV10": {"each_atom's_nearest_in_the_slab_ang": ["O 2.03, O 2.03"], "heights_over_the_clean_slab's_highest_atom_but_H_ang": [1.07], "largest_move_of_a_slab_atom_but_H_ang": 0.44, "bader_charge_e": -0.03, "atoms'_Hirshfeld_moments_muB": [0.8], "moment_of_the_cell_muB": 1.0, "highest_filled_and_lowest_empty_level_on_the_mesh_from_the_vacuum_eV": [-4.11, -2.63]}}, "free_atom's_unpaired_electrons": {"r²SCAN+rVV10": 3.0, "PBEsol": 3.0, "rev-vdW-DF2": 3.0, "HSE06+D3(BJ)": 3.0}, "bulk_metal_cohesive_energy_eV": {"r²SCAN+rVV10": 7.58, "PBEsol": 8.38, "rev-vdW-DF2": 7.71}, "clean_slab_in_r²SCAN+rVV10": {"band_edges_from_the_vacuum_on_a_3x3_mesh_through_Gamma_eV": [-5.77, -1.35]}, "notes_on_the_results": {"doubts": ["Under the lowest cluster, a slab atom over 4.5 Å away moved by 0.6 Å, so its energy may include a change of the surface itself.", "On the learned potentials, bonds of the slab parted under 81% of the clusters of four that were let down on it. Such structures are many, so a lower one may well have been missed, for the lone adatom too."]}, "run_times": ["relaxations with a learned potential, and not DFT, 3 runs (91 to 92 atoms): 3 to 17 s each on one shared H100.", "search for a cluster's structures on the learned potential PET-MAD-S v1.6.0, 2 runs (91 to 92 atoms): 317 to 935 s each on 8 vCPUs (AMD EPYC, Intel Xeon).", "search for a cluster's structures on the learned potential PET-OMat-S v1.0.0, 2 runs (91 to 92 atoms): 253 to 414 s each on 8 vCPUs (AMD EPYC, Intel Xeon).", "r²SCAN+rVV10 points of a first look at a cluster, in the DFT code, 7 runs (91 to 92 atoms): 274 to 712 s each on 8 vCPUs (AMD EPYC 9755, Intel Xeon).", "r²SCAN+rVV10 points of a first look at a cluster (first steps chosen on PET-MAD-S v1.6.0, corrected to them), in the DFT code, 5 runs (91 to 92 atoms): 367 to 553 s each on 8 vCPUs (AMD EPYC 9755, Intel Xeon).", "r²SCAN+rVV10 points of a first look at a cluster (first steps chosen on PET-OMat-S v1.0.0, corrected to them), in the DFT code, 4 runs (91 to 92 atoms): 339 to 683 s each on 8 vCPUs (AMD EPYC 9755).", "r²SCAN+rVV10 points that relax a cluster (first steps chosen on PET-MAD-S v1.6.0, corrected to them), in the DFT code, 2 runs (91 to 92 atoms): 325 to 723 s each on 8 vCPUs (AMD EPYC, Intel Xeon).", "r²SCAN+rVV10 points that relax a cluster (first steps chosen on PET-OMat-S v1.0.0, corrected to them), in the DFT code, 2 runs (91 to 92 atoms): 129 to 606 s each on 8 vCPUs (AMD EPYC, AMD EPYC 9755).", "r²SCAN+rVV10 points that relax a cluster, with the search for lower states (first steps chosen on PET-MAD-S v1.6.0, corrected to them), in the DFT code (92 atoms): 1,222 s on 16 vCPUs (AMD EPYC 9755).", "r²SCAN+rVV10 points that relax a cluster, with the search for lower states (first steps chosen on PET-OMat-S v1.0.0, corrected to them), in the DFT code, 2 runs (91 to 92 atoms): 873 to 1,037 s each on 16 vCPUs (Intel Xeon, Intel Xeon 6975P-C).", "PBEsol points that relax a cluster, with the search for lower states (first steps chosen on PET-MAD-S v1.6.0, corrected to them), in the DFT code (92 atoms): 606 s on 16 vCPUs (Intel Xeon).", "rev-vdW-DF2 points that relax a cluster, with the search for lower states (first steps chosen on PET-MAD-S v1.6.0, corrected to them), in the DFT code (92 atoms): 370 s on 16 vCPUs (Intel Xeon 6975P-C).", "HSE06+D3(BJ) single point of a cluster on its slab, with the search for lower states, in the DFT code, 2 runs (91 to 92 atoms): 3,275 to 4,855 s each on 32 vCPUs (AMD EPYC 9755).", "r²SCAN+rVV10 single points of a cluster lifted off its slab, with the search for lower states, in the DFT code (2 atoms): 170 s on 8 vCPUs (AMD EPYC 9755).", "r²SCAN+rVV10 relaxation of a clean slab (90 atoms): 714 s on 16 vCPUs (AMD EPYC 9755).", "test of whether clusters break a slab's bonds, on the learned potential PET-MAD-S v1.6.0 (94 atoms): 231 s on 4 vCPUs (AMD EPYC).", "test of whether clusters break a slab's bonds, on the learned potential PET-OMat-S v1.0.0 (94 atoms): 147 s on 4 vCPUs (AMD EPYC).", "drawing of a cluster's random starts, 5 runs (91 to 93 atoms): 3 s each on 4 vCPUs (AMD EPYC).", "r²SCAN+rVV10 points that relax a cluster, in the DFT code (91 atoms): 120 s on 8 vCPUs (AMD EPYC 9755).", "PBEsol relaxation of a clean slab, 2 runs (90 atoms): 69 to 171 s each on 16 vCPUs (AMD EPYC, Intel Xeon).", "PBEsol points that relax a cluster, with the search for lower states (first steps chosen on PET-OMat-S v1.0.0, corrected to them), in the DFT code (91 atoms): 865 s on 16 vCPUs (Intel Xeon).", "rev-vdW-DF2 relaxation of a clean slab, 2 runs (90 atoms): 69 to 225 s each on 16 vCPUs (AMD EPYC, Intel Xeon).", "rev-vdW-DF2 points that relax a cluster, with the search for lower states (first steps chosen on PET-OMat-S v1.0.0, corrected to them), in the DFT code (91 atoms): 1,228 s on 16 vCPUs (Intel Xeon Platinum 8175M).", "r²SCAN+rVV10 single point of a clean slab, with the search for lower states, in the DFT code (90 atoms): 337 s on 16 vCPUs (Intel Xeon).", "r²SCAN+rVV10 states of a free atom in the DFT code (1 atoms): 242 s on 8 vCPUs (AMD EPYC).", "r²SCAN+rVV10 relaxation of a bulk metal in the DFT code (1 atoms): 12 s on 8 vCPUs (AMD EPYC).", "r²SCAN+rVV10 single point of a clean slab, for its band edges, in the DFT code (90 atoms): 15 s on 32 vCPUs (Intel Xeon).", "PBEsol single point of a clean slab, with the search for lower states, in the DFT code (90 atoms): 238 s on 16 vCPUs (Intel Xeon Platinum 8488C).", "PBEsol states of a free atom in the DFT code (1 atoms): 33 s on 8 vCPUs (AMD EPYC).", "PBEsol relaxation of a bulk metal in the DFT code (1 atoms): 8 s on 8 vCPUs (AMD EPYC).", "rev-vdW-DF2 single point of a clean slab, with the search for lower states, in the DFT code (90 atoms): 215 s on 16 vCPUs (AMD EPYC).", "rev-vdW-DF2 states of a free atom in the DFT code (1 atoms): 81 s on 8 vCPUs (AMD EPYC).", "rev-vdW-DF2 relaxation of a bulk metal in the DFT code (1 atoms): 10 s on 8 vCPUs (AMD EPYC).", "HSE06+D3(BJ) single point of a clean slab, with the search for lower states, in the DFT code (90 atoms): 2,450 s on 32 vCPUs (AMD EPYC 9755).", "HSE06+D3(BJ) states of a free atom in the DFT code (1 atoms): 86 s on 8 vCPUs (AMD EPYC).", "HSE06+D3(BJ) single point of a clean slab, for its band edges, in the DFT code (90 atoms): 307 s on 32 vCPUs (AMD EPYC 9755)."]}